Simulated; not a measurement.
{"title": "A molecule breaks one of a surface atom's bonds (the etchant: Br₂; the proton's relay: none; the surface: Si(111), with one Br on each top Si atom; the site: 1; the bond: to *Si (a back bond); the atom's end groups: Br₂; the atom's bonds to the solid: 2; the earlier steps: 1 × Br₂)", "sort": "a molecule breaks one of a surface atom's bonds", "series": [{"series": "A molecule breaks one of a surface atom's bonds (the proton's relay: none; the surface: Si(111), with one Br on each top Si atom; the site: 1; the bond: to *Si (a back bond); the atom's end groups: Br₂; the atom's bonds to the solid: 2; the earlier steps: 1 × Br₂)", "what_changes": "the etchant", "here": "Br₂"}, {"series": "A molecule breaks one of a surface atom's bonds (the etchant: Br₂; the proton's relay: none; the atom's end groups: Br₂; the atom's bonds to the solid: 2; the earlier steps: 1 × Br₂; the kind of bond: one to the solid)", "what_changes": "the surface and its site", "here": "Si(111), with one Br on each top Si atom; site 1; (*Si)₂SiBr₂; bond to *Si (a back bond)"}, {"series": "A molecule breaks one of a surface atom's bonds (the etchant: Br₂; the proton's relay: none; the surface: Si(111), with one Br on each top Si atom; the site: 1; the atom's end groups at first: Br; the kind of bond: one to the solid; the earlier steps' gas: Br₂)", "what_changes": "the number of earlier steps on that atom", "here": "1, (*Si)₂SiBr₂, bond to *Si (a back bond)"}, {"series": "A molecule breaks one of a surface atom's bonds (the etchant: X₂; the proton's relay: none; the surface: Si(111), with one X on each top Si atom; the site: 1; the bond: to *Si (a back bond); the atom's end groups: X₂; the atom's bonds to the solid: 2; the earlier steps: 1 × X₂)", "what_changes": "the halogen X", "here": "Br"}], "method": "The structures were to be converged with r²SCAN+rVV10 on a slab, in the DFT code, after any search for them with a learned potential.", "no_result": "The step wasn't searched, since the product of the earlier step (*Si)₃SiBr + Br₂(g) → (*Si)₂SiBr₂ + *SiBr rearranged as it relaxed. ", "run_times": ["r²SCAN+rVV10 relaxation, with the learned potential PET-MAD choosing the steps, 5 runs (72 to 74 atoms): 26 to 43 s each on 16 vCPUs (AMD EPYC).", "r²SCAN+rVV10 single point, with a search for lower electronic states, 5 runs (72 to 74 atoms): 44 to 65 s each on 16 vCPUs (AMD EPYC).", "search for the lowest product with the learned potential PET-MAD and D3(BJ), 2 runs (74 atoms): 204 to 229 s each on 16 vCPUs (AMD EPYC, Intel Xeon).", "r²SCAN+rVV10 relaxation of a molecule in the DFT code, with the learned potential PET-MAD choosing the steps (2 atoms): 9 s on 8 vCPUs (AMD EPYC).", "r²SCAN+rVV10 single point of a molecule in the DFT code, with a search for lower electronic states (2 atoms): 12 s on 8 vCPUs (AMD EPYC)."]}